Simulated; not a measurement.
{"formula": "Sr6AlIr2O12", "space_group": "C2/m", "property": "dielectric response", "method": {"name": "PBEsol+U (U = 2.5 eV on Ir) perturbation theory, at 0 K", "program": "dft", "known_error": "In our tests of PBEsol on magnetic insulators, nearly all with a U, the electronic permittivity was typically 17% above the measured one (17 crystals, whose mean errors ran from 5 to 40%), and the static one typically 15% off, mostly too high, and at worst by about 43% (19, many measured at room temperature), but no tested crystal had a moment on a 4d or 5d metal."}, "notes": ["HSE06, or a U, can also open a gap in a crystal that is really a metal, and an insulator's response then doesn't apply to it.", "The remaining notes are on the crystal's structure and ground state.", "Without a U, r²SCAN can turn an insulating oxide or halide with moments into a metal.", "The magnetic orders were compared without spin–orbit coupling, which is strong on Ir, and can change which is lowest.", "r²SCAN can give a metal moments that are too large, or that the real one lacks, and can choose the wrong order."], "caution": "Some of these results are doubtful; see the notes after them.", "values": {"static_permittivity": null, "electronic_permittivity": null, "ionic_permittivity": null, "refractive_index": null, "principal_refractive_indices": null, "birefringence": null, "reflectance_below_the_gap": null, "electronic_polarisability_Å3_per_formula_unit": null, "static_permittivity_tensor": null, "electronic_permittivity_tensor": null, "born_charges_e": null, "infrared_active_frequencies_cm-1": null, "permittivity_that_each_adds": null, "other_optical_frequencies_cm-1": null, "highest_polar_longitudinal_frequency_cm-1": null}, "structure": {"cell": {"a": 16.41, "b": 5.459, "c": 6.862, "beta": 113.42}, "sites": [["Sr", "4i", 0.1132, 0, 0.7031], ["Sr", "4i", 0.2107, 0, 0.2906], ["Sr", "4i", 0.4521, 0, 0.7124], ["Al", "2a", 0, 0, 0], ["Ir", "4i", 0.3342, 0, 1.0003], ["O", "4e", 0.25, 0.25, 0], ["O", "4i", 0.0512, 0, 0.309], ["O", "4i", 0.2813, 0, 0.6766], ["O", "4i", 0.3892, 0, 0.3226], ["O", "8j", 0.082, 0.2469, -0.0001]], "relaxed_in": "r²SCAN", "starting_structure": "a guess, made by putting other elements into another crystal's structure, and relaxing or resizing it with learned potentials"}, "ground_state": {"method": "r²SCAN", "program": "dft", "energy_above_hull_meV_per_atom": 0, "magnetic_order": "ferromagnetic", "kind_of_order_is_decided_in_this_method": false}, "notes_on_the_results": {"notes": ["No permittivity is given. In r²SCAN the gap is under 0.3 eV, so the crystal was relaxed again in PBEsol+U, with a U of 2.5 eV on Ir. These results are for that crystal, and the structure that is given is the one from which it began. The new cell is 1.4% smaller. In PBEsol+U the crystal has no gap, so it screens a steady field completely.", "The crystal has no gap in r²SCAN, and a separate run found one of 0.65 eV in HSE06. That gap is from a start with the d or f orbitals filled another way, which ends 4 meV per atom below the usual start, with no atom moved. That gap is without spin–orbit coupling, which could narrow or close it. A run from such a start needn't keep the magnetic order.", "The remaining notes are on the crystal's structure and ground state.", "The magnetic order is undecided, since the lowest states are too close to rank with confidence."]}, "run_times": {"this_property": ["PBEsol+U single point, 8 runs (21 atoms, spin-polarised): from 13 s (24 k-points, light settings) to 39 s (36 k-points) on 4 vCPUs (Intel Xeon), summing to 3.5 min.", "PBEsol+U single point, 2 runs (21 atoms, spin-polarised): 27 s (192 k-points) and 78 s (320 k-points) on 16 vCPUs (Intel Xeon).", "PBEsol+U search for the lowest filling of the orbitals, 2 runs (21 atoms, 9 k-points, spin-polarised, light settings): 12 s to 1.7 min each on 4 vCPUs (Intel Xeon).", "PBEsol+U relaxation (21 atoms, 72 k-points, spin-polarised, 5 steps): 38 s on 16 vCPUs (Intel Xeon).", "PBEsol+U single point with band energies, 5 runs (21 atoms, 320 k-points, spin-polarised): from 51 s (bands at 51 k-points) to 95 s (bands at 17 k-points) on 16 vCPUs (Intel Xeon), summing to 6.0 min.", "Together these used 2.6 vCPU-hours."]}}